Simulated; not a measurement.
{"material": "C2/c ZrMo₂O₈(001) on P2₁/c SrNb₂O₆(010)", "family": "junctions of semiconductors and insulators", "design": {"substrate": "SrNb2O6", "film": "ZrMo2O8", "fit": 1}, "method": "One abrupt interface between two stoichiometric slabs in vacuum, at 0 K, with the film strained to the substrate. Indices are on the axes of each space group's standard setting. Each crystal was relaxed beforehand in r²SCAN+rVV10 in VASP. The learned potential PET-MAD ranked its faces and endings, and with D3 chose the arrangement, and but for magnetic metals and some other magnets set the film's thinning and inner displacements and each slab's far face, which DFT holds as they are. r²SCAN+rVV10 in our DFT code (PAW, 480 eV, dipole correction) relaxed up to 6 Å on each side of the interface, and the same atoms of each slab alone, for up to three pairs of endings. The values are those of the pair with the highest work of separation less the cost of its two cuts, which is the potential's less what the bare slabs gain in DFT. Band edges are those of the unstrained bulk crystals in HSE06, plus any spin–orbit shift from r²SCAN in VASP, lined up by the atoms' potentials in each slab's middle, and followed to the interface along any field there.", "check_against_measurements": {"summary": "The valence offsets were compared with published measurements on 103 pairs, whatever face was measured, and the conduction offsets on 40, many of them derived from measured gaps. They were 0.91 and 0.93 eV off (root mean square). Half of the valence offsets were within 0.38 eV, but 19 missed by over 1 eV, and the worst by 3.9 eV. Sorted afterwards, those with a face that is said to be made neutral by a partly filled plane, or with a warning of a field, did no better than predicting no change, and those with a gap of over 6 eV were about 1.2 eV off. The work and the dipole are unchecked. About a fifth of the library was added after this comparison: most of its magnets, ordered alloys and semimetals, every crystal of over 24 atoms, and those with Pr, Nd or a noble gas.", "properties": {"valence offset": {"bar": "missed, with a mean error in a change of 0.92 eV, against a bar of 0.35 and 1.76 for predicting no change", "least_change_taken_as_resolved": "0.95 eV"}, "conduction offset": {"bar": "missed, with a mean error in a change of 0.70 eV, against a bar of 0.35 and 1.42 for predicting no change", "least_change_taken_as_resolved": "0.95 eV"}}}, "warnings": ["Only those faces of SrNb₂O₆ that have small cells were tried, so it may have one of lower energy.", "Nothing tests how far the two crystals would react in time, or whether this interface could be grown. Other faces, endings or oxygen contents can give very different values."], "caution": "Some of these results are doubtful; see the notes after them.", "substrate": {"formula": "SrNb2O6", "space_group": "P2_1/c", "lattice_lengths_A": [7.688, 5.586, 11.003], "face": "(010)", "cells_in_the_ending": 1, "outer_planes_before_relaxing": "O₂, O₃ at 0.4 Å, SrNb₂O at 1.0 Å, SrNb₂O at 1.4 Å", "on_the_relaxed_bare_face": "each element's outermost atom lies at a depth of 0.0 Å for O, 1.0 Å for Nb and 1.1 Å for Sr", "hse06_gap_eV": 4.51, "r2scan_rvv10_gap_without_spin_orbit_coupling_eV": 3.51, "spin_orbit_coupling_included": true, "bare_ionisation_energy_eV": 7.64, "bare_electron_affinity_eV": 3.13}, "film": {"formula": "ZrMo2O8", "space_group": "C2/c", "lattice_lengths_A": [11.479, 7.852, 7.46], "face": "(001)", "cells_in_the_ending": 1, "outer_planes_before_relaxing": "O₂, O₂ at 0.8 Å, ZrMo₂ at 1.2 Å, O₂ at 1.6 Å", "on_the_relaxed_bare_face": "each element's outermost atom lies at a depth of 0.0 Å for O, 1.2 Å for Zr and 1.3 Å for Mo", "note": "The lattice lengths are the unstrained crystal's, and the bare levels the strained film's.", "hse06_gap_eV": 4.33, "r2scan_rvv10_gap_without_spin_orbit_coupling_eV": 3.3, "spin_orbit_coupling_included": true, "bare_ionisation_energy_eV": 9.01, "bare_electron_affinity_eV": 4.68}, "fit": "2 cells of ZrMo₂O₈(001) on 1 of SrNb₂O₆(010), with [010] along [100], in 84.6 Å² and 258 atoms; the film is strained by −2.1% and −4.2% in the plane and +2.8% along its normal", "values": {"valence_offset_eV": -0.62, "conduction_offset_eV": -0.8, "work_of_separation_J_per_m2": 0.83, "shortest_distance_across_A": 1.95, "interface_dipole_eV": 0.74, "alignment": "staggered (type II), with the lower conduction edge in ZrMo₂O₈ and the higher valence edge in SrNb₂O₆"}, "standard_errors": {}, "definitions": {"valence_offset_eV": "The film's valence edge less the substrate's.", "conduction_offset_eV": "The film's conduction edge less the substrate's.", "work_of_separation_J_per_m2": "The energy to part the interface into two relaxed slabs, with the film still strained.", "shortest_distance_across_A": "The shortest distance between an atom of the substrate and one of the film.", "interface_dipole_eV": "How far joining raises the film's levels against the substrate's, from where a common vacuum level puts them."}, "search": ["the learned potential PET-MAD, with D3's dispersion, relaxed 32 placings, and has a work of separation of 0.84 J/m² for this one", "SrNb₂O₆ ends, before relaxing and in one cell of its face, in O₂, O₃ at 0.4 Å, SrNb₂O at 1.0 Å, SrNb₂O at 1.4 Å", "ZrMo₂O₈ ends, before relaxing and in one cell of its face, in O₂, O₂ at 0.8 Å, ZrMo₂ at 1.2 Å, O₂ at 1.6 Å"], "other_endings": [], "bonding": "shortest distance across 1.95 Å (Mo–O, the film's atom first); contacts within 1.17 times their covalent radii and 0.7 Å of both atoms' shortest: Mo–O 2.4 per nm² at 1.95–1.96 Å, O–Nb 2.4 per nm² at 2.11–2.25 Å, O–Sr 3.5 per nm² at 2.51–2.89 Å", "structure": {"cell_A": [[7.688, 0.0, 0.0], [0.068, 11.002, 0.0], [0.0, 0.0, 51.84]], "symbols": "O O O O O Sr Nb O Nb Nb O Nb Sr O O O O O O O O O O Sr Nb O Nb Nb O Nb Sr O O O O O O O O O O Sr Nb O Nb Nb O Nb Sr O O O O O O O O O O Sr Nb O Nb Nb O Nb Sr O O O O O O O O O O Sr Nb O Nb Nb O Nb Sr O O O O O O O O O O Sr Nb O Nb Nb O Nb Sr O O O O O O O O O O Sr Nb O Nb Nb O Nb Sr O O O O O O O O O Mo Zr Mo O O O O O O O O Mo Zr Mo O O O O O O O O Mo Zr Mo O O O O O O O O Mo Zr Mo O O O O O O O O Mo Zr Mo O O O O O O O O Mo Zr Mo O O O O O O O O Mo Zr Mo O O O O O O O O Mo Zr Mo O O O O O O O O Mo Zr Mo O O O O O O O O Mo Zr Mo O O O O O O O O Mo Zr Mo O O O O O O O O Mo Zr Mo O O O O", "substrate_atoms": 126, "positions_from_the_learned_potential_A": [[3.73, 0.2, 6.54], [0.1, 0.2, 6.54], [5.83, 9.2, 6.88], [3.61, 3.3, 6.97], [0.25, 3.3, 6.99], [5.8, 6.05, 7.76], [4.01, 9.54, 7.54], [5.77, 1.58, 7.86], [7.74, 9.54, 7.54], [0.03, 1.71, 7.76], [1.99, 9.26, 7.43], [3.83, 1.71, 7.75], [1.95, 4.87, 8.0], [7.53, 7.68, 8.33], [4.09, 7.69, 8.33], [1.93, 1.41, 8.35], [7.54, 10.48, 9.06], [4.18, 10.47, 9.06], [4.13, 5.15, 9.22], [7.46, 5.14, 9.23], [1.95, 6.83, 9.72], [4.1, 2.29, 9.75], [7.47, 2.27, 9.76], [2.0, 10.73, 10.32], [3.75, 7.1, 10.25], [1.95, 3.94, 10.34], [7.73, 7.11, 10.27], [0.08, 3.9, 10.65], [5.8, 7.09, 10.44], [4.01, 3.91, 10.67], [5.78, 0.52, 10.64], [0.44, 8.68, 11.24], [3.5, 8.67, 11.26], [5.8, 4.04, 11.27], [0.26, 5.81, 11.69], [3.66, 5.8, 11.69], [3.59, 0.29, 12.05], [0.27, 0.29, 12.06], [5.84, 9.58, 12.48], [3.47, 3.17, 12.49], [0.4, 3.18, 12.52], [5.8, 5.93, 13.08], [4.08, 9.43, 13.08], [5.76, 1.62, 13.09], [0.15, 9.42, 13.12], [7.61, 1.59, 13.43], [1.99, 9.39, 13.46], [3.68, 1.57, 13.47], [1.95, 5.08, 13.48], [7.36, 7.82, 14.03], [4.29, 7.83, 14.06], [1.91, 1.42, 14.07], [7.49, 10.72, 14.5], [4.17, 10.72, 14.5], [4.14, 5.22, 14.84], [7.46, 5.21, 14.85], [1.95, 6.92, 15.27], [4.26, 2.33, 15.29], [7.33, 2.32, 15.32], [1.99, 10.58, 15.87], [3.71, 7.07, 15.88], [1.96, 3.88, 15.89], [7.64, 7.09, 15.92], [0.11, 3.91, 16.22], [5.8, 7.12, 16.26], [4.04, 3.93, 16.26], [5.77, 0.42, 16.27], [0.43, 8.68, 16.83], [3.5, 8.67, 16.85], [5.81, 4.08, 16.87], [0.3, 5.79, 17.29], [3.62, 5.79, 17.3], [3.59, 0.29, 17.64], [0.27, 0.29, 17.64], [5.84, 9.58, 18.07], [3.47, 3.17, 18.08], [0.4, 3.18, 18.11], [5.8, 5.93, 18.67], [4.08, 9.43, 18.67], [5.76, 1.62, 18.68], [0.15, 9.42, 18.71], [7.61, 1.59, 19.02], [1.99, 9.39, 19.05], [3.68, 1.57, 19.06], [1.95, 5.08, 19.06], [7.36, 7.82, 19.62], [4.29, 7.83, 19.65], [1.91, 1.42, 19.66], [7.49, 10.72, 20.09], [4.17, 10.72, 20.09], [4.12, 5.22, 20.43], [7.46, 5.2, 20.38], [1.95, 6.98, 20.88], [4.26, 2.3, 20.88], [7.3, 2.33, 20.88], [2.02, 10.52, 21.54], [3.73, 7.06, 21.45], [1.96, 3.88, 21.46], [7.62, 7.13, 21.5], [0.1, 3.93, 21.78], [5.79, 7.05, 21.84], [4.02, 3.89, 21.85], [5.76, 0.26, 21.88], [0.26, 8.77, 22.37], [3.7, 8.73, 22.36], [5.8, 4.12, 22.41], [0.31, 5.8, 22.78], [3.6, 5.8, 22.88], [3.73, 0.43, 23.33], [0.25, 0.54, 23.06], [5.87, 9.54, 23.96], [3.59, 3.23, 23.71], [0.37, 3.39, 23.75], [5.72, 5.91, 24.24], [3.94, 9.25, 24.33], [5.88, 1.85, 24.59], [0.11, 9.16, 24.42], [0.1, 1.63, 24.48], [1.98, 9.49, 24.17], [3.8, 1.63, 24.73], [1.89, 5.36, 24.56], [7.55, 7.43, 24.74], [3.95, 7.62, 25.04], [1.93, 1.7, 25.2], [7.57, 10.9, 25.63], [3.96, 10.59, 25.78], [3.13, 4.91, 45.3], [2.68, 7.7, 45.18], [5.29, 7.81, 44.42], [0.25, 4.74, 44.58], [3.8, 3.86, 44.04], [5.5, 0.65, 44.09], [3.82, 8.54, 44.05], [0.17, 7.59, 44.29], [5.38, 4.35, 43.62], [6.47, 10.05, 42.86], [2.91, 7.2, 42.8], [4.21, 8.95, 42.09], [0.75, 6.04, 41.96], [5.7, 6.07, 41.39], [7.12, 8.4, 41.12], [3.33, 7.56, 40.9], [5.64, 9.85, 40.82], [7.16, 6.66, 40.8], [3.21, 5.83, 40.54], [5.71, 2.7, 40.3], [4.66, 8.19, 39.78], [0.36, 5.31, 39.61], [6.76, 7.03, 38.84], [6.35, 9.66, 38.66], [5.2, 4.26, 38.2], [3.84, 6.57, 37.85], [7.63, 5.63, 37.68], [5.37, 7.96, 37.6], [3.77, 4.82, 37.53], [3.87, 9.4, 37.33], [5.18, 0.77, 37.05], [6.34, 6.28, 36.54], [6.78, 8.91, 36.37], [4.22, 5.12, 35.6], [4.64, 7.75, 35.42], [5.73, 2.26, 34.92], [7.11, 4.64, 34.62], [7.22, 9.21, 34.44], [5.62, 6.07, 34.36], [3.35, 8.4, 34.29], [7.14, 7.46, 34.11], [5.79, 9.78, 33.78], [4.63, 4.37, 33.3], [4.21, 7.0, 33.13], [6.74, 3.21, 32.36], [6.33, 5.84, 32.18], [5.2, 0.12, 31.7], [7.68, 8.29, 31.37], [3.76, 7.32, 31.2], [5.32, 4.17, 31.13], [7.54, 6.57, 30.99], [3.79, 5.56, 30.88], [5.2, 7.89, 30.53], [2.45, 8.0, 30.11], [6.57, 5.23, 29.74], [0.29, 6.95, 29.09], [4.45, 3.83, 28.94], [5.94, 9.87, 27.69], [3.32, 6.45, 28.17], [7.23, 5.57, 27.84], [5.73, 2.37, 28.05], [3.09, 4.7, 28.07], [6.87, 3.89, 27.23], [5.95, 6.38, 27.08], [0.97, 6.15, 26.86], [3.26, 4.3, 26.38], [7.01, 10.41, 45.3], [6.49, 2.19, 45.18], [1.41, 2.31, 44.42], [4.13, 10.25, 44.58], [7.68, 9.36, 44.04], [1.69, 6.15, 44.09], [7.63, 3.04, 44.05], [3.98, 2.09, 44.29], [1.57, 9.85, 43.62], [2.59, 4.55, 42.86], [6.72, 1.7, 42.8], [0.33, 3.45, 42.09], [4.56, 0.54, 41.96], [1.83, 0.57, 41.39], [3.25, 2.9, 41.12], [7.14, 2.06, 40.9], [1.77, 4.34, 40.82], [3.28, 1.16, 40.8], [7.02, 0.32, 40.54], [1.9, 8.2, 40.3], [0.78, 2.69, 39.78], [4.23, 10.82, 39.61], [2.88, 1.53, 38.84], [2.47, 4.16, 38.66], [1.39, 9.76, 38.2], [7.65, 1.07, 37.85], [3.75, 0.13, 37.68], [1.49, 2.46, 37.6], [7.64, 10.32, 37.53], [7.68, 3.9, 37.33], [1.37, 6.27, 37.05], [2.46, 0.78, 36.54], [2.9, 3.41, 36.37], [0.41, 10.62, 35.6], [0.76, 2.24, 35.42], [1.92, 7.76, 34.92], [3.3, 10.14, 34.62], [3.35, 3.71, 34.44], [1.74, 0.57, 34.36], [7.16, 2.9, 34.29], [3.26, 1.96, 34.11], [1.91, 4.28, 33.78], [0.82, 9.87, 33.3], [0.33, 1.5, 33.13], [2.93, 8.71, 32.36], [2.45, 0.34, 32.18], [1.29, 5.9, 31.54], [4.01, 2.58, 31.28], [0.02, 1.9, 31.22], [1.52, 9.72, 31.11], [3.83, 0.81, 31.03], [7.68, 0.19, 30.81], [1.48, 2.51, 30.66], [6.44, 2.6, 30.05], [2.94, 10.61, 29.87], [4.59, 0.92, 29.09], [0.75, 9.56, 28.93], [1.52, 4.29, 28.66], [7.32, 1.13, 27.92], [3.66, 10.91, 27.72], [1.79, 7.9, 27.99], [7.56, 10.37, 27.51], [3.42, 9.15, 27.79], [2.02, 0.48, 27.56], [4.36, 1.68, 26.77], [0.79, 8.92, 26.54]], "relaxed_positions_A": [[3.73, 0.2, 6.54], [0.1, 0.2, 6.54], [5.83, 9.2, 6.88], [3.61, 3.3, 6.97], [0.25, 3.3, 6.99], [5.8, 6.05, 7.76], [4.01, 9.54, 7.54], [5.77, 1.58, 7.86], [7.74, 9.54, 7.54], [0.03, 1.71, 7.76], [1.99, 9.26, 7.43], [3.83, 1.71, 7.75], [1.95, 4.87, 8.0], [7.53, 7.68, 8.33], [4.09, 7.69, 8.33], [1.93, 1.41, 8.35], [7.54, 10.48, 9.06], [4.18, 10.47, 9.06], [4.13, 5.15, 9.22], [7.46, 5.14, 9.23], [1.95, 6.83, 9.72], [4.1, 2.29, 9.75], [7.47, 2.27, 9.76], [2.0, 10.73, 10.32], [3.75, 7.1, 10.25], [1.95, 3.94, 10.34], [7.73, 7.11, 10.27], [0.08, 3.9, 10.65], [5.8, 7.09, 10.44], [4.01, 3.91, 10.67], [5.78, 0.52, 10.64], [0.44, 8.68, 11.24], [3.5, 8.67, 11.26], [5.8, 4.04, 11.27], [0.26, 5.81, 11.69], [3.66, 5.8, 11.69], [3.59, 0.29, 12.05], [0.27, 0.29, 12.06], [5.84, 9.58, 12.48], [3.47, 3.17, 12.49], [0.4, 3.18, 12.52], [5.8, 5.93, 13.08], [4.08, 9.43, 13.08], [5.76, 1.62, 13.09], [0.15, 9.42, 13.12], [7.61, 1.59, 13.43], [1.99, 9.39, 13.46], [3.68, 1.57, 13.47], [1.95, 5.08, 13.48], [7.36, 7.82, 14.03], [4.29, 7.83, 14.06], [1.91, 1.42, 14.07], [7.49, 10.72, 14.5], [4.17, 10.72, 14.5], [4.14, 5.22, 14.84], [7.46, 5.21, 14.85], [1.95, 6.92, 15.27], [4.26, 2.33, 15.29], [7.33, 2.32, 15.32], [1.99, 10.58, 15.87], [3.71, 7.07, 15.88], [1.96, 3.88, 15.89], [7.64, 7.09, 15.92], [0.11, 3.91, 16.22], [5.8, 7.12, 16.26], [4.04, 3.93, 16.26], [5.77, 0.42, 16.27], [0.43, 8.68, 16.83], [3.5, 8.67, 16.85], [5.81, 4.08, 16.87], [0.3, 5.79, 17.29], [3.62, 5.79, 17.3], [3.59, 0.29, 17.64], [0.27, 0.29, 17.64], [5.84, 9.58, 18.07], [3.47, 3.17, 18.08], [0.4, 3.18, 18.11], [5.8, 5.93, 18.67], [4.08, 9.43, 18.67], [5.76, 1.62, 18.68], [0.15, 9.42, 18.71], [7.61, 1.59, 19.02], [1.99, 9.39, 19.05], [3.68, 1.57, 19.06], [1.95, 5.08, 19.06], [7.36, 7.82, 19.62], [4.29, 7.83, 19.65], [1.91, 1.42, 19.66], [7.49, 10.72, 20.09], [4.17, 10.72, 20.09], [4.12, 5.22, 20.44], [7.47, 5.21, 20.4], [1.95, 6.99, 20.91], [4.26, 2.31, 20.89], [7.3, 2.33, 20.89], [2.01, 10.57, 21.55], [3.74, 7.08, 21.44], [1.96, 3.86, 21.49], [7.63, 7.14, 21.5], [0.08, 3.93, 21.79], [5.79, 7.08, 21.85], [4.01, 3.9, 21.86], [5.76, 0.3, 21.86], [0.29, 8.78, 22.37], [3.68, 8.74, 22.37], [5.8, 4.1, 22.43], [0.28, 5.79, 22.8], [3.61, 5.8, 22.88], [3.75, 0.44, 23.36], [0.22, 0.57, 23.09], [5.87, 9.54, 23.95], [3.58, 3.24, 23.73], [0.38, 3.37, 23.76], [5.72, 5.92, 24.25], [3.96, 9.26, 24.32], [5.87, 1.89, 24.69], [0.13, 9.16, 24.42], [0.09, 1.64, 24.52], [1.99, 9.54, 24.2], [3.8, 1.65, 24.75], [1.9, 5.37, 24.55], [7.59, 7.43, 24.72], [3.94, 7.63, 25.03], [1.93, 1.7, 25.25], [7.54, 10.89, 25.65], [3.99, 10.61, 25.81], [3.12, 4.9, 45.28], [2.68, 7.69, 45.16], [5.29, 7.8, 44.41], [0.25, 4.73, 44.56], [3.8, 3.84, 44.02], [5.49, 0.64, 44.07], [3.82, 8.53, 44.04], [0.17, 7.58, 44.27], [5.38, 4.34, 43.61], [6.46, 10.04, 42.84], [2.9, 7.19, 42.79], [4.2, 8.94, 42.07], [0.74, 6.03, 41.95], [5.7, 6.06, 41.38], [7.12, 8.39, 41.1], [3.33, 7.55, 40.88], [5.64, 9.84, 40.81], [7.16, 6.65, 40.78], [3.2, 5.82, 40.53], [5.71, 2.69, 40.28], [4.65, 8.18, 39.76], [0.35, 5.3, 39.59], [6.76, 7.02, 38.82], [6.35, 9.65, 38.64], [5.19, 4.25, 38.18], [3.84, 6.56, 37.83], [7.63, 5.62, 37.66], [5.36, 7.95, 37.58], [3.76, 4.81, 37.51], [3.87, 9.39, 37.32], [5.17, 0.76, 37.04], [6.33, 6.27, 36.52], [6.78, 8.9, 36.35], [4.21, 5.11, 35.58], [4.64, 7.74, 35.4], [5.73, 2.25, 34.9], [7.1, 4.63, 34.61], [7.22, 9.2, 34.42], [5.61, 6.06, 34.34], [3.34, 8.39, 34.27], [7.13, 7.45, 34.09], [5.79, 9.77, 33.77], [4.63, 4.36, 33.28], [4.21, 6.99, 33.11], [6.73, 3.2, 32.34], [6.32, 5.83, 32.16], [5.21, 0.11, 31.68], [7.69, 8.27, 31.37], [3.77, 7.31, 31.19], [5.3, 4.16, 31.1], [7.54, 6.55, 30.98], [3.79, 5.55, 30.86], [5.21, 7.89, 30.52], [2.46, 7.99, 30.1], [6.57, 5.23, 29.73], [0.31, 6.93, 29.09], [4.43, 3.83, 28.93], [5.94, 9.88, 27.73], [3.31, 6.44, 28.19], [7.24, 5.56, 27.84], [5.7, 2.38, 28.02], [3.07, 4.7, 28.04], [6.85, 3.9, 27.2], [5.97, 6.4, 27.09], [0.98, 6.14, 26.85], [3.28, 4.32, 26.35], [7.0, 10.4, 45.28], [6.49, 2.18, 45.16], [1.41, 2.3, 44.41], [4.13, 10.24, 44.56], [7.68, 9.35, 44.02], [1.68, 6.14, 44.07], [7.63, 3.03, 44.04], [3.98, 2.08, 44.27], [1.57, 9.84, 43.61], [2.59, 4.54, 42.84], [6.71, 1.69, 42.79], [0.33, 3.44, 42.07], [4.56, 0.53, 41.95], [1.82, 0.56, 41.38], [3.24, 2.89, 41.1], [7.14, 2.05, 40.88], [1.76, 4.33, 40.81], [3.28, 1.15, 40.78], [7.01, 0.31, 40.53], [1.9, 8.19, 40.28], [0.77, 2.68, 39.76], [4.23, 10.81, 39.59], [2.88, 1.52, 38.82], [2.47, 4.15, 38.64], [1.38, 9.75, 38.18], [7.65, 1.06, 37.83], [3.75, 0.12, 37.66], [1.48, 2.45, 37.58], [7.64, 10.31, 37.51], [7.68, 3.89, 37.32], [1.36, 6.26, 37.04], [2.46, 0.77, 36.52], [2.9, 3.4, 36.35], [0.4, 10.61, 35.58], [0.76, 2.23, 35.4], [1.92, 7.75, 34.9], [3.29, 10.13, 34.61], [3.34, 3.7, 34.42], [1.74, 0.56, 34.34], [7.15, 2.89, 34.27], [3.26, 1.95, 34.09], [1.91, 4.27, 33.77], [0.82, 9.86, 33.28], [0.33, 1.49, 33.11], [2.92, 8.7, 32.34], [2.45, 0.33, 32.16], [1.29, 5.88, 31.53], [4.03, 2.56, 31.28], [0.01, 1.9, 31.19], [1.5, 9.71, 31.09], [3.83, 0.8, 31.01], [7.68, 0.18, 30.8], [1.49, 2.5, 30.66], [6.45, 2.62, 30.02], [2.94, 10.59, 29.87], [4.59, 0.92, 29.08], [0.74, 9.54, 28.94], [1.5, 4.26, 28.62], [7.3, 1.14, 27.93], [3.66, 10.89, 27.72], [1.8, 7.9, 27.98], [7.55, 10.38, 27.53], [3.43, 9.13, 27.78], [2.01, 0.44, 27.57], [4.29, 1.71, 26.8], [0.76, 8.91, 26.56]], "largest_force_eV_per_A": 0.069}, "notes_on_the_results": {"warnings": ["In the slab of ZrMo₂O₈, the elements' potentials have shifted from the bulk's by amounts that differ by 0.36 eV, and their mean places its edges.", "The joined cell has rearranged, moving an atom of O in ZrMo₂O₈ by 1.5 Å, and another search could end elsewhere.", "The crystals have begun to react or mix, and the values include that. These atoms have lost at least half of their shortest bonds to their own crystal, and are bonded to the other: 1 O of ZrMo₂O₈ (from Zr to Sr).", "Alone, the slab of SrNb₂O₆ has rearranged, moving an atom of Sr by 1.6 Å. Its bare levels are that slab's, and the work is measured against it."]}, "run_times": ["structure search with the learned potential PET-MAD and D3 (258 atoms): 1,047 s on 16 vCPUs (AMD EPYC).", "r²SCAN+rVV10 potentials and edges of a bulk crystal in our DFT code, 2 runs (22 to 36 atoms): 9 to 17 s each on 16 vCPUs (AMD EPYC).", "HSE06 band edges of a bulk crystal in our DFT code, 2 runs (22 to 36 atoms): 12 to 20 s each on 60 vCPUs (AMD EPYC).", "r²SCAN+rVV10 relaxation of a slab in our DFT code, 3 runs (126 to 258 atoms): 178 to 2,608 s each on 16 vCPUs (Intel Xeon).", "r²SCAN+rVV10 single point of a slab in our DFT code, 3 runs (126 to 258 atoms): 52 to 496 s each on 16 vCPUs (AMD EPYC, Intel Xeon)."]}